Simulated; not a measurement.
{"title": "Ordered monolayers of R–OH (R = octadecyl) on bare Mo(110)", "method": "Plane-wave PAW DFT in VASP 6.6.1, at 0 K with no vibrations. rev-vdW-DF2 relaxed the structures, and r²SCAN+rVV10, optB88-vdW and BEEF-vdW are single points on those. The three vdW-DFs use VASP's recommended PAW datasets at 500 eV, and r²SCAN+rVV10 harder ones at 600 eV. The single points have real-space projectors, a dipole correction and on a metal a finer mesh of k-points than the relaxations. Smearing is Gaussian, of 0.15 eV on a metal and otherwise 0.03, and energies are extrapolated to none. At each density, rigid molecules with extended chains were packed from random starts, the learned potential PET-MAD-S with D3 relaxed and varied the best of those, and DFT relaxed the lowest few. The free molecule is the lowest of up to four conformers, with its chain extended.", "known_errors": "This kind of calculation missed our marks against measured monolayers, each of which was compared at its measured density, or else at the one with the lowest energy per molecule. For 33 layers the change of work function was off by 0.5 to 0.6 eV (69 to 87%, by the functional), mostly too negative, which is about as poor as guessing one value. Only 8 of those were measured from a clean face, and there rev-vdW-DF2 was off by 0.4 eV (56%). The tilts of 22 were off by 23° (109%), mostly too large. The thicknesses of 13 were off by 18%, and the densities of 18 by 19%, both mostly too small. The energies are unchecked. A second, harder search of 55 random layers found a packing over 0.1 eV lower for 3 of them, by up to 0.3 eV (16%). It moved their changes of work function, which depend strongly on the packing, by about 0.14 eV (12%) on average, and by up to 1.6 eV. Finer k-points moved 16 layers' energies by at most 0.02 eV (0.3% on average). The layer is a perfect crystal with at most three molecules in its cell, on a flat face. So small a cell can space the heads unevenly, which overstates a layer's crowding. A real layer has disordered chains, domains and pinholes, and may rebuild the face, as thiolates do on Cu, Ag and Au by binding adatoms. The search started from the stated form of the head, with acidic protons free to move, so another form may be lower. No barrier to forming the layer, or to its falling apart, was calculated. The energies leave out the entropy that a gas loses on binding, and any solvent, so they don't by themselves say which density forms. ", "face": {"name": "bare Mo(110)", "made": "The slab was cut from the bulk crystal, with 4 atomic layers. The lowest 2 are held at the bulk's places. It keeps the lattice constants of r²SCAN+rVV10, and was relaxed again in each layer's own cell."}, "molecule": {"formula": "C₁₈H₃₈O", "smiles": "OCCCCCCCCCCCCCCCCCC", "R": "octadecyl"}, "equation": "R–OH → RO* + ½ H₂", "notation": "* marks what is on the face, and a negative energy is downhill from the clean face and the gas. A tilt is from the face's normal, and the thickness runs from the clean face's highest atom to each molecule's highest, both other than H, and is averaged over the cell's molecules. The change of work function is that of the vacuum level over the face, against that under the slab.", "layers": [{"molecules_per_nm²": 4.77, "area_per_molecule_Å²": 21.0, "molecules_in_the_cell": 1, "k_points": "9×10", "energy_of_the_equation_per_molecule_eV": {"rev-vdW-DF2": -3.11, "r²SCAN+rVV10": -3.23, "optB88-vdW": -3.77, "BEEF-vdW": -2.53}, "energy_per_area_in_rev-vdW-DF2_eV_per_nm²": -14.8, "change_of_work_function_eV": {"rev-vdW-DF2": -2.11, "r²SCAN+rVV10": -2.21, "optB88-vdW": -2.09, "BEEF-vdW": -2.01}, "work_function_of_the_clean_slab_eV": {"rev-vdW-DF2": 4.82, "r²SCAN+rVV10": 4.76, "optB88-vdW": 4.85, "BEEF-vdW": 4.79}, "tilt_of_each_tail_degrees": [33], "thickness_Å": 20.7, "gauche_bonds_within_the_cell's_tails": 0, "each_molecule's_bonds_to_the_face_Å": ["O–Mo 2.13, O–Mo 2.24, O–Mo 2.27"], "packings_relaxed_with_the_potential": 58, "DFT's_other_packings_above_it_eV_per_molecule": [0.07, 0.21]}, {"molecules_per_nm²": 4.09, "area_per_molecule_Å²": 24.5, "molecules_in_the_cell": 2, "k_points": "6×7", "energy_of_the_equation_per_molecule_eV": {"rev-vdW-DF2": -3.15, "r²SCAN+rVV10": -3.26, "optB88-vdW": -3.8, "BEEF-vdW": -2.59}, "energy_per_area_in_rev-vdW-DF2_eV_per_nm²": -12.9, "change_of_work_function_eV": {"rev-vdW-DF2": -1.98, "r²SCAN+rVV10": -2.06, "optB88-vdW": -1.97, "BEEF-vdW": -1.88}, "work_function_of_the_clean_slab_eV": {"rev-vdW-DF2": 4.85, "r²SCAN+rVV10": 4.77, "optB88-vdW": 4.85, "BEEF-vdW": 4.8}, "tilt_of_each_tail_degrees": [44, 43], "thickness_Å": 18.3, "gauche_bonds_within_the_cell's_tails": 0, "each_molecule's_bonds_to_the_face_Å": ["O–Mo 2.14, O–Mo 2.22, O–Mo 2.28", "O–Mo 2.12, O–Mo 2.23, O–Mo 2.27"], "packings_relaxed_with_the_potential": 78, "DFT's_other_packings_above_it_eV_per_molecule": [0.05, 0.1]}, {"molecules_per_nm²": 3.58, "area_per_molecule_Å²": 28.0, "molecules_in_the_cell": 1, "k_points": "8×8", "energy_of_the_equation_per_molecule_eV": {"rev-vdW-DF2": -3.2, "r²SCAN+rVV10": -3.32, "optB88-vdW": -3.84, "BEEF-vdW": -2.6}, "energy_per_area_in_rev-vdW-DF2_eV_per_nm²": -11.5, "change_of_work_function_eV": {"rev-vdW-DF2": -1.81, "r²SCAN+rVV10": -1.87, "optB88-vdW": -1.78, "BEEF-vdW": -1.71}, "work_function_of_the_clean_slab_eV": {"rev-vdW-DF2": 4.86, "r²SCAN+rVV10": 4.76, "optB88-vdW": 4.84, "BEEF-vdW": 4.79}, "tilt_of_each_tail_degrees": [52], "thickness_Å": 16.1, "gauche_bonds_within_the_cell's_tails": 0, "each_molecule's_bonds_to_the_face_Å": ["O–Mo 2.14, O–Mo 2.22, O–Mo 2.24"], "packings_relaxed_with_the_potential": 66, "DFT's_other_packings_above_it_eV_per_molecule": [0.01, 0.18]}], "between_the_densities": {"molecules_per_nm²_with_the_lowest_energy_per_molecule": {"rev-vdW-DF2": 3.58, "r²SCAN+rVV10": 3.58, "optB88-vdW": 3.58, "BEEF-vdW": 3.58}, "one_density_is_within_0.05_eV_of_the_lowest_in_every_method": true, "energy_of_each_added_molecule_eV": {"from 3.58 to 4.09 per nm²": {"rev-vdW-DF2": -2.8, "r²SCAN+rVV10": -2.8, "optB88-vdW": -3.5, "BEEF-vdW": -2.5}, "from 4.09 to 4.77 per nm²": {"rev-vdW-DF2": -2.8, "r²SCAN+rVV10": -3.0, "optB88-vdW": -3.6, "BEEF-vdW": -2.2}}, "note": "An added molecule's energy is a small difference between two layers, which magnifies their errors several times."}, "structure_of_one_layer": {"molecules_per_nm²": 4.77, "cell_Å": [[0.908, 5.134, 0.0], [-3.63, 2.567, 0.0], [0.0, 0.0, 48.0]], "atoms_Å": ["Mo -2.72 3.85 1.00 held", "Mo -1.82 5.13 3.22 held", "Mo -1.82 1.29 5.45", "Mo -0.96 2.58 7.64", "Mo 0.00 3.85 1.00 held", "Mo 0.00 0.00 3.22 held", "Mo -2.74 3.85 5.45", "Mo -1.84 5.18 7.63", "Mo -1.82 1.28 1.00 held", "Mo -0.91 2.57 3.22 held", "Mo -0.01 3.86 5.45", "Mo -0.01 0.01 7.59", "O -1.26 0.86 9.09", "C -1.22 0.67 10.52", "C 0.04 1.25 11.14", "C 0.14 0.89 12.63", "C 1.40 1.44 13.30", "C 1.52 1.03 14.76", "C 2.79 1.55 15.44", "C 2.92 1.11 16.90", "C 4.19 1.62 17.58", "C 4.32 1.17 19.03", "C 5.59 1.68 19.72", "C 5.72 1.22 21.17", "C 6.99 1.73 21.85", "C 7.11 1.27 23.30", "C 8.37 1.78 24.00", "C 8.49 1.31 25.45", "C 9.74 1.83 26.16", "C 9.85 1.35 27.61", "C 11.09 1.90 28.33", "H -1.27 -0.43 10.69", "H -2.13 1.13 10.94", "H 0.92 0.86 10.59", "H 0.05 2.35 11.00", "H 0.12 -0.21 12.74", "H -0.75 1.27 13.17", "H 2.29 1.08 12.74", "H 1.42 2.54 13.22", "H 1.50 -0.08 14.83", "H 0.63 1.38 15.32", "H 3.68 1.21 14.87", "H 2.81 2.66 15.39", "H 2.03 1.45 17.47", "H 2.90 0.00 16.95", "H 4.20 2.73 17.54", "H 5.07 1.29 17.01", "H 4.30 0.06 19.07", "H 3.43 1.50 19.61", "H 6.47 1.35 19.14", "H 5.60 2.79 19.68", "H 5.71 0.11 21.20", "H 4.83 1.55 21.74", "H 7.88 1.40 21.28", "H 7.00 2.84 21.82", "H 6.22 1.59 23.87", "H 7.10 0.16 23.34", "H 8.38 2.89 23.97", "H 9.27 1.46 23.43", "H 7.59 1.62 26.01", "H 8.49 0.20 25.48", "H 10.64 1.52 25.60", "H 9.74 2.94 26.14", "H 8.94 1.64 28.17", "H 9.87 0.24 27.62", "H 12.01 1.61 27.80", "H 11.16 1.53 29.36", "H 11.06 3.00 28.37"]}, "run_times": ["rev-vdW-DF2 relaxation of a molecule in VASP, with the learned potential PET-MAD-S choosing the steps, 2 runs (57 atoms): 377 to 434 s each on 32 vCPUs (AMD EPYC).", "single points of a molecule in VASP, in rev-vdW-DF2, optB88-vdW, BEEF-vdW (57 atoms): 462 s on 32 vCPUs (AMD EPYC).", "single points of a molecule in VASP, in r²SCAN+rVV10 (57 atoms): 810 s on 32 vCPUs (AMD EPYC).", "rev-vdW-DF2 relaxation of a molecule in VASP, with the learned potential PET-MAD-S choosing the steps (2 atoms): 160 s on 8 vCPUs (AMD EPYC).", "single points of a molecule in VASP, in rev-vdW-DF2, optB88-vdW, BEEF-vdW (2 atoms): 206 s on 8 vCPUs (AMD EPYC).", "single points of a molecule in VASP, in r²SCAN+rVV10 (2 atoms): 183 s on 8 vCPUs (AMD EPYC).", "search over packings with the learned potential PET-MAD-S and D3, 2 runs (68 to 72 atoms): 300 to 430 s each on 16 vCPUs (AMD EPYC, Intel Xeon).", "rev-vdW-DF2 relaxation in VASP, with the learned potential PET-MAD-S choosing the steps, 9 runs (68 to 140 atoms): 1,136 to 8,289 s each on 32 vCPUs (AMD EPYC, Intel Xeon).", "rev-vdW-DF2 relaxation in VASP, with the learned potential PET-MAD-S choosing the steps, 10 runs (12 to 28 atoms): 818 to 3,413 s each on 16 vCPUs (AMD EPYC).", "single points in VASP, in rev-vdW-DF2, optB88-vdW, BEEF-vdW, 7 runs (68 to 140 atoms): 1,693 to 7,576 s each on 32 vCPUs (AMD EPYC, Intel Xeon).", "single points in VASP, in r²SCAN+rVV10, 6 runs (12 to 140 atoms): 2,198 to 8,654 s each on 32 vCPUs (AMD EPYC).", "single points in VASP, in rev-vdW-DF2, with spin, 3 runs (68 to 140 atoms): 686 to 1,843 s each on 32 vCPUs (AMD EPYC, Intel Xeon).", "single points in VASP, in rev-vdW-DF2, optB88-vdW, BEEF-vdW, 7 runs (12 to 28 atoms): 1,532 to 8,327 s each on 16 vCPUs (AMD EPYC).", "search over packings with the learned potential PET-MAD-S and D3 (140 atoms): 781 s on 32 vCPUs (AMD EPYC)."]}